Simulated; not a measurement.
{"material": "I4₁md TaAs(001) on I4₁/amd BaCu₂O₂(001)", "family": "metals on semiconductors and insulators", "design": {"substrate": "BaCu2O2", "film": "TaAs", "fit": 1}, "method": "One abrupt interface between two stoichiometric slabs in vacuum, at 0 K, with the film strained to the substrate. Indices are on the axes of each space group's standard setting. Each crystal was relaxed beforehand in r²SCAN+rVV10 in VASP. The learned potential PET-MAD ranked its faces and endings, and with D3 chose the arrangement, and but for magnetic metals and some other magnets set the film's thinning and inner displacements and each slab's far face, which DFT holds as they are. r²SCAN+rVV10 in our DFT code (PAW, 480 eV, dipole correction) relaxed up to 6 Å on each side of the interface, and the same atoms of each slab alone, for up to three pairs of endings. The values are those of the pair with the highest work of separation less the cost of its two cuts, which is the potential's less what the bare slabs gain in DFT. Band edges are those of the unstrained bulk crystals in HSE06, plus any spin–orbit shift from r²SCAN in VASP, lined up by the atoms' potentials in each slab's middle, and followed to the interface along any field there.", "check_against_measurements": {"summary": "The barriers were compared with published measurements on 249 pairs, whatever face was measured and with a pair's two barriers related by its measured gap, and were 0.45 eV off for electrons and 0.53 for holes (root mean square), with the largest misses on wide gaps. Their differences between two substrates under one metal beat predicting none, though for electrons only narrowly without the gaps of over 5 eV, but those between two metals on one substrate didn't: they were 0.44 eV off against 0.38, though 70% of those measured at 0.2 eV or more had the right sign. The works were compared with those of 62 pairs, mostly from liquid drops on ceramics or glass and then raised by 28% (the median by which the solid metals' calculated surface energies exceed their liquids' measured surface tensions), and were 0.76 J/m² too high on average, most of all on nitrides, SiC and diamond, and their differences were worse than predicting none (1.04 against 0.54 J/m²). The dipole is unchecked. Where two metals' barriers were calculated to differ by 0.65 eV or more, the measured difference was typically a third of that, so a ranking of metals is the calculation's, and may not hold in real contacts. The 25 electron barriers that were calculated at 0.6 eV or less, with 1.5 eV or more for holes, were 0.5 eV too low on average. About a fifth of the library was added after this comparison: most of its magnets, ordered alloys and semimetals, every crystal of over 24 atoms, and those with Pr, Nd or a noble gas. Eleven electron barriers with those metals, seven of them Cr's, were then 0.77 eV off, or 0.43 without Cr on BN, which was 2.2 eV too low. Three more were stopped unfinished.", "properties": {"electron barrier": {"bar": "missed, with an error in a change of substrate of 0.63 eV, against a bar of 0.40 and 1.31 for predicting no change", "least_change_taken_as_resolved": "0.65 eV"}, "hole barrier": {"bar": "missed, with an error in a change of substrate of 0.80 eV, against a bar of 0.40 and 1.71 for predicting no change", "least_change_taken_as_resolved": "0.8 eV"}}, "failed": {"a barrier's change between two metals on one substrate": "an error of 0.44 eV, against a bar of 0.40 and 0.38 for predicting no change", "work of separation": "an error in a change of 1.04 J/m², against a bar of 0.45 and 0.54 for predicting no change"}}, "known_limit": "Against measurements of liquid metals on crystals with a gap, this method's works of separation did worse than predicting no change. They are those of ideal, clean faces, and can be many times the measured ones, above all on diamond, SiC and nitrides. Our DFT code often warns that a k-mesh, which is shifted off Γ, lacks the crystal's symmetry. For 107 bulk crystals with that warning, the HSE06 gaps were within 0.1 eV of VASP's. Its effect on the slabs is untested.", "warnings": ["Nothing tests how far the two crystals would react in time, or whether this interface could be grown. Other faces, endings or oxygen contents can give very different values."], "caution": "Some of these results are doubtful; see the notes after them.", "substrate": {"formula": "BaCu2O2", "space_group": "I4_1/amd", "lattice_lengths_A": [5.693, 5.693, 10.027], "face": "(001)", "cells_in_the_ending": 1, "outer_planes_before_relaxing": "Cu, BaO₂ at 1.3 Å, Cu₂ at 2.5 Å (the cut goes through a plane of Cu₂, and leaves it partly filled, with Cu)", "on_the_relaxed_bare_face": "each element's outermost atom lies at a depth of 0.0 Å for Ba, 0.3 Å for Cu and 0.4 Å for O", "hse06_gap_eV": 2.58, "r2scan_rvv10_gap_without_spin_orbit_coupling_eV": 1.58, "spin_orbit_coupling_included": true, "bare_ionisation_energy_eV": 3.54, "bare_electron_affinity_eV": 0.95}, "film": {"formula": "TaAs", "space_group": "I4_1md", "lattice_lengths_A": [3.437, 3.437, 11.67], "face": "(001)", "cells_in_the_ending": 1, "outer_planes_before_relaxing": "Ta, As at 1.0 Å, Ta at 2.9 Å", "on_the_relaxed_bare_face": "each element's outermost atom lies at a depth of 0.0 Å for As and 1.0 Å for Ta", "note": "The lattice lengths are the unstrained crystal's, and the bare levels the strained film's.", "bare_work_function_eV": 4.5}, "fit": "5 cells of TaAs(001) on 2 of BaCu₂O₂(001), with [120] along [110], in 64.8 Å² and 120 atoms; the film is strained by +4.7% and +4.7% in the plane and −3.3% along its normal", "values": {"electron_barrier_eV": 0.44, "hole_barrier_eV": 2.14, "work_of_separation_J_per_m2": 0.96, "shortest_distance_across_A": 1.82, "interface_dipole_eV": 3.11}, "standard_errors": {}, "definitions": {"electron_barrier_eV": "The substrate's conduction edge less the Fermi level.", "hole_barrier_eV": "The Fermi level less the substrate's valence edge.", "work_of_separation_J_per_m2": "The energy to part the interface into two relaxed slabs, with the film still strained.", "shortest_distance_across_A": "The shortest distance between an atom of the substrate and one of the film.", "interface_dipole_eV": "How far joining raises the film's levels against the substrate's, from where a common vacuum level puts them."}, "search": ["the learned potential PET-MAD, with D3's dispersion, relaxed 32 placings, and has a work of separation of 1.00 J/m² for this one", "BaCu₂O₂ ends, before relaxing and in one cell of its face, in Cu, BaO₂ at 1.3 Å, Cu₂ at 2.5 Å (the cut goes through a plane of Cu₂, and leaves it partly filled, with Cu)", "TaAs ends, before relaxing and in one cell of its face, in Ta, As at 1.0 Å, Ta at 2.9 Å"], "other_endings": [], "bonding": "shortest distance across 1.82 Å (Ta–O, the film's atom first); contacts within 1.17 times their covalent radii and 0.7 Å of both atoms' shortest: Ta–O 6.2 per nm² at 1.82–2.06 Å, As–Cu 3.1 per nm² at 2.46–2.66 Å, Ta–Cu 3.1 per nm² at 2.61–2.82 Å, As–Ba 3.1 per nm² at 3.24–3.39 Å, Ta–Ba 1.5 per nm² at 3.28 Å", "structure": {"cell_A": [[5.693, 5.693, 0.0], [-5.693, 5.693, 0.0], [0.0, 0.0, 43.2]], "symbols": "Cu O Ba O Cu Cu O Ba O Cu Cu O Ba O Cu Cu O Ba O Cu Cu O Ba O Cu Cu O Ba O Cu Cu O Ba O Cu Cu O Ba O Cu Cu O Ba O Cu Cu O Ba O Cu Cu O Ba O Cu Cu O Ba O Cu Cu O Ba O Cu Cu O Ba O Cu Cu O Ba O Cu Cu O Ba O Cu As Ta As Ta As Ta As Ta As Ta As Ta As Ta As Ta As Ta As Ta As Ta As Ta As Ta As Ta As Ta As Ta As Ta As Ta As Ta As Ta", "substrate_atoms": 80, "positions_from_the_learned_potential_A": [[-0.01, 1.82, 7.04], [5.66, 5.71, 7.01], [-2.85, 5.62, 6.97], [2.84, 2.89, 7.39], [-1.5, 8.59, 8.59], [1.48, 2.89, 8.58], [-0.01, 2.95, 9.65], [-0.01, 0.01, 9.61], [2.84, 5.7, 9.69], [2.84, 4.25, 10.83], [-2.85, 7.14, 10.85], [2.85, 2.85, 12.05], [0.0, 2.85, 12.15], [5.69, 5.69, 12.25], [-4.27, 5.69, 13.4], [-1.42, 5.69, 13.4], [-2.85, 5.69, 14.55], [2.85, 2.85, 14.66], [-0.0, 8.54, 14.76], [0.0, 1.42, 15.91], [-0.0, 4.27, 15.91], [0.0, 0.0, 17.06], [-2.85, 5.69, 17.16], [2.85, 2.85, 17.27], [-1.42, 8.54, 18.42], [1.42, 2.85, 18.42], [0.0, 2.85, 19.57], [0.0, 0.0, 19.67], [2.85, 5.69, 19.77], [2.86, 4.24, 20.84], [-2.84, 7.07, 20.97], [-2.77, 8.57, 22.02], [0.13, 2.88, 22.36], [5.45, 5.82, 22.35], [-4.13, 5.75, 22.95], [-1.82, 5.7, 23.02], [-0.22, 7.44, 25.17], [-2.07, 9.1, 24.45], [0.29, 10.3, 25.22], [-0.9, 5.04, 25.15], [-0.01, 7.51, 7.04], [-0.04, 5.71, 7.01], [2.85, 5.62, 6.97], [-2.85, 2.89, 7.39], [-1.5, 2.9, 8.59], [1.48, 8.59, 8.58], [-0.01, 8.65, 9.65], [-0.01, 5.7, 9.61], [-2.85, 5.7, 9.69], [-2.85, 4.25, 10.83], [2.85, 7.14, 10.85], [-2.85, 2.85, 12.05], [0.0, 8.54, 12.15], [-0.0, 5.69, 12.25], [1.42, 5.69, 13.4], [4.27, 5.69, 13.4], [2.85, 5.69, 14.55], [2.85, 8.54, 14.66], [-0.0, 2.85, 14.76], [0.0, 7.12, 15.91], [-0.0, 9.96, 15.91], [0.0, 5.69, 17.06], [2.85, 5.69, 17.16], [2.85, 8.54, 17.27], [-1.42, 2.85, 18.42], [1.42, 8.54, 18.42], [0.0, 8.54, 19.57], [0.0, 5.69, 19.67], [-2.85, 5.69, 19.77], [-2.83, 4.31, 20.98], [2.9, 7.12, 20.9], [-2.77, 2.82, 22.06], [0.03, 8.46, 21.95], [0.01, 5.74, 22.38], [1.25, 5.74, 23.74], [4.06, 6.08, 23.52], [2.72, 5.99, 24.92], [2.19, 8.65, 24.52], [1.42, 2.38, 25.11], [-3.13, 6.12, 25.18], [-2.41, 7.71, 36.23], [-1.27, 5.43, 35.34], [1.58, 2.59, 33.38], [-2.98, 6.0, 32.47], [-4.7, 6.58, 30.54], [-3.52, 4.3, 29.69], [-2.95, 6.04, 27.75], [-1.76, 3.78, 27.24], [1.0, 6.57, 36.23], [2.15, 4.29, 35.34], [-0.7, 7.14, 33.38], [0.44, 4.86, 32.47], [-1.25, 5.46, 30.55], [-0.16, 3.18, 29.68], [0.57, 4.84, 27.71], [1.46, 2.49, 26.97], [-3.55, 4.29, 36.23], [3.29, 7.71, 35.34], [0.44, 10.56, 33.38], [1.58, 8.28, 32.47], [-0.13, 8.85, 30.54], [1.04, 6.57, 29.67], [1.58, 8.31, 27.74], [2.74, 6.04, 27.01], [-0.13, 3.15, 36.23], [-4.68, 6.57, 35.34], [-1.84, 3.72, 33.38], [-0.7, 1.45, 32.47], [3.29, 7.7, 30.55], [4.39, 5.42, 29.65], [-0.76, 1.45, 27.69], [0.44, 10.63, 27.03], [4.42, 5.43, 36.23], [-0.13, 8.85, 35.34], [2.72, 6.0, 33.38], [-1.84, 9.42, 32.47], [2.14, 4.29, 30.55], [-2.41, 7.73, 29.67], [-1.85, 9.36, 27.67], [-0.6, 7.03, 26.98]], "relaxed_positions_A": [[-0.01, 1.82, 7.04], [5.66, 5.71, 7.01], [-2.85, 5.62, 6.97], [2.84, 2.89, 7.39], [-1.5, 8.59, 8.59], [1.48, 2.89, 8.58], [-0.01, 2.95, 9.65], [-0.01, 0.01, 9.61], [2.84, 5.7, 9.69], [2.84, 4.25, 10.83], [-2.85, 7.14, 10.85], [2.85, 2.85, 12.05], [0.0, 2.85, 12.15], [5.69, 5.69, 12.25], [-4.27, 5.69, 13.4], [-1.42, 5.69, 13.4], [-2.85, 5.69, 14.55], [2.85, 2.85, 14.66], [0.0, 8.54, 14.76], [0.0, 1.42, 15.91], [0.0, 4.27, 15.91], [0.0, 0.0, 17.06], [-2.85, 5.69, 17.16], [2.85, 2.85, 17.27], [-1.42, 8.54, 18.42], [1.42, 2.85, 18.42], [0.0, 2.85, 19.57], [0.0, 0.0, 19.67], [2.85, 5.69, 19.77], [2.86, 4.25, 20.84], [-2.84, 7.05, 20.99], [-2.81, 8.57, 21.98], [0.08, 2.88, 22.31], [5.65, 5.86, 22.39], [-3.96, 5.8, 23.18], [-1.58, 5.65, 23.19], [-0.29, 7.5, 24.97], [-2.25, 9.0, 24.4], [0.15, 10.26, 25.11], [-0.33, 4.42, 25.35], [-0.01, 7.51, 7.04], [-0.04, 5.71, 7.01], [2.85, 5.62, 6.97], [-2.85, 2.89, 7.39], [-1.5, 2.9, 8.59], [1.48, 8.59, 8.58], [-0.01, 8.65, 9.65], [-0.01, 5.7, 9.61], [-2.85, 5.7, 9.69], [-2.85, 4.25, 10.83], [2.85, 7.14, 10.85], [-2.85, 2.85, 12.05], [0.0, 8.54, 12.15], [0.0, 5.69, 12.25], [1.42, 5.69, 13.4], [4.27, 5.69, 13.4], [2.85, 5.69, 14.55], [2.85, 8.54, 14.66], [0.0, 2.85, 14.76], [0.0, 7.12, 15.91], [0.0, 9.96, 15.91], [0.0, 5.69, 17.06], [2.85, 5.69, 17.16], [2.85, 8.54, 17.27], [-1.42, 2.85, 18.42], [1.42, 8.54, 18.42], [0.0, 8.54, 19.57], [0.0, 5.69, 19.67], [-2.85, 5.69, 19.77], [-2.83, 4.33, 21.0], [2.88, 7.12, 20.89], [-2.83, 2.83, 22.03], [0.02, 8.51, 22.01], [0.13, 5.75, 22.31], [1.34, 5.75, 23.68], [4.28, 5.98, 23.61], [2.82, 5.94, 24.88], [2.22, 8.57, 24.5], [1.0, 2.9, 25.04], [-2.61, 5.62, 25.31], [-2.53, 7.66, 36.26], [-1.39, 5.39, 35.37], [1.46, 2.54, 33.41], [-3.09, 5.96, 32.5], [-4.8, 6.52, 30.56], [-3.62, 4.27, 29.72], [-2.98, 6.09, 27.7], [-1.95, 3.71, 27.28], [0.89, 6.53, 36.26], [2.03, 4.25, 35.37], [-0.82, 7.1, 33.41], [0.32, 4.82, 32.5], [-1.38, 5.43, 30.6], [-0.29, 3.09, 29.76], [0.42, 4.72, 27.89], [1.2, 2.46, 26.86], [-3.67, 4.25, 36.26], [3.17, 7.67, 35.37], [0.32, 10.51, 33.41], [1.46, 8.24, 32.5], [-0.24, 8.82, 30.58], [0.91, 6.54, 29.73], [1.41, 8.29, 27.78], [2.46, 6.0, 26.91], [-0.25, 3.11, 36.26], [-4.8, 6.53, 35.37], [-1.96, 3.68, 33.41], [-0.82, 1.41, 32.5], [3.16, 7.65, 30.61], [4.26, 5.34, 29.66], [-0.95, 1.33, 27.73], [0.44, 10.62, 26.88], [4.3, 5.39, 36.26], [-0.25, 8.8, 35.37], [2.6, 5.96, 33.41], [-1.96, 9.38, 32.5], [2.02, 4.24, 30.6], [-2.5, 7.72, 29.66], [-1.98, 9.36, 27.61], [-0.51, 6.86, 26.71]], "largest_force_eV_per_A": 0.043}, "notes_on_the_results": {"warnings": ["The slab of BaCu₂O₂ carries a field, by which its levels are put 0.16 eV lower at the interface than in its middle. The values are less sure for that.", "BaCu₂O₂'s bare levels, and so the dipole, are those of its partly filled plane, and may be far from a real surface's. So may the line-up, where the crystals hardly bond.", "TaAs has few states at its Fermi level, which its faces, strain or doping can therefore move, and it's calculated without spin–orbit coupling.", "The joined cell has rearranged, moving an atom of Cu in BaCu₂O₂ by 3.4 Å, and another search could end elsewhere.", "The crystals have begun to react or mix, and the values include that. These atoms have lost at least half of their shortest bonds to their own crystal, and are bonded to the other: 2 O of BaCu₂O₂ (from Cu to Ta) and 1 Cu of BaCu₂O₂ (from O to As).", "Alone, the slab of BaCu₂O₂ has rearranged, moving an atom of Cu by 3.4 Å. Its bare levels are that slab's, and the work is measured against it.", "Alone, the slab of TaAs has rearranged, moving an atom of Ta by 1.9 Å. Its bare levels are that slab's, and the work is measured against it."]}, "run_times": ["structure search with the learned potential PET-MAD and D3 (120 atoms): 262 s on 16 vCPUs (AMD EPYC).", "r²SCAN+rVV10 potentials and edges of a bulk crystal in our DFT code (10 atoms): 6 s on 16 vCPUs (AMD EPYC).", "HSE06 band edges of a bulk crystal in our DFT code (10 atoms): 7 s on 16 vCPUs (AMD EPYC).", "r²SCAN+rVV10 relaxation of a slab in our DFT code, 3 runs (40 to 120 atoms): 46 to 682 s each on 16 vCPUs (AMD EPYC, Intel Xeon).", "r²SCAN+rVV10 single point of a slab in our DFT code, 2 runs (80 to 120 atoms): 416 to 635 s each on 60 vCPUs (Intel Xeon).", "r²SCAN+rVV10 single point of a slab in our DFT code (40 atoms): 138 s on 16 vCPUs (Intel Xeon)."]}